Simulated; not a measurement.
{"property": "how strain changes a point defect's energies", "host": "β-Ga2O3", "formula": "Ga2O3", "defect": "N on a site of O paired with Zr on a site of Ga", "symbol": "N_O–Zr_Ga", "method": "Plane-wave PAW DFT, in a supercell of 170 sites with one k-point away from Γ, Gaussian smearing of 0.01 eV and no symmetry, at 0 K and without vibrations, dispersion or spin–orbit coupling. Each charge starts from its own lowest site, structure and spin, which a search of many sites, rebonded shapes and random moves had found in r²SCAN and HSE06, without strain and with an older build. HSE06 relaxed the atoms to 0.005 eV/Å without strain, and to 0.01 at each strain of the series. DD-r²SCAN and r²SCAN each moved the atoms again, without strain. Each method has its own lattice and elastic constants, and its cutoff's middle is 510 eV in HSE06, 570 eV in DD-r²SCAN and 570 eV in r²SCAN. DD-r²SCAN is a dielectric-dependent global hybrid on r²SCAN, whose 26.5% of exact exchange is the inverse of r²SCAN's optical permittivity. G₀W₀ gives only the slope of the host's gap, on r²SCAN's orbitals and lattice and among 4×2×2 k-points, and warned that its gap or screening isn't converged. Each relaxed cell was searched for lower electronic states, with an open shell's net spin held. A strained one starts from the unstrained structure and magnetic order, so another form may come lower under strain. Dipoles come from the stress less the perfect supercell's, averaged over the defect's own symmetry. Charged formation energies have Kumagai and Oba's correction, with r²SCAN's static permittivity and its slope in the strain. Their dipoles take the band edge's own slope, in place of the program's estimated offset.", "known_error": "Against measurements, and as a share of their mean size, HSE06 missed the volumes of 12 dopants in Si, Ge, GaAs and diamond by 20% on average, the pressure shifts of 16 levels in Si, Ge, GaAs and InP by 19%, and the traceless dipoles of 6 defects in Si and diamond by 26%, with every clear sign right. Most of those levels' shifts are largely the band's own. No other host was checked, and so no oxide or nitride.", "definitions": "Strain and stress are positive in tension. The conventional cell's a lies along x and its b in the plane of x and y, and tensors are listed as xx, yy, zz, yz, xz and xy. The elastic dipole is minus the formation energy's slope in the strain, with the atoms' chemical potentials fixed. The relaxation volume is that energy's slope in the pressure, where 1 Å³ is 6.24 meV/GPa. It's the crystal's change of volume at a fixed number of sites. An atom's listed neighbours are only its nearest, and may leave out bonds that are over about a tenth longer. A charged defect's values depend on where its electrons go, and have the Fermi level tied to the valence band's top unless they name the conduction band. Where a strain splits either edge, dipoles and slopes take its mean, while the series takes the highest valence state and the lowest conduction one. Under biaxial strain the crystal is a film on the named plane with a free face, and under uniaxial stress a bar along the named direction with free sides, both by linear elasticity. The values hold only for the printed form and its copies under the host's symmetry. Any form on an unlike site or along an unlike bond wasn't strained, though it can lie close in energy and have slopes of the other sign.", "notes": ["At the charge +2: In the search this pair lay above its separated parts at every Fermi level, so it isn't bound, and would last only while they can't move.", "At the charge +1: In the search this pair lay above its separated parts at every Fermi level, so it isn't bound, and would last only while they can't move.", "By the search it can also take the charge +5, at which it wasn't strained.", "All the methods share a supercell and k-point that needn't have the host's symmetry. Where an unpaired electron has nearly equal orbitals to choose from, that can pick one or turn the dipole."], "host_crystal": {"space_group": "C2/m", "a_b_c_Å": {"HSE06": [12.279, 3.042, 5.808], "DD-r²SCAN": [12.163, 3.017, 5.77], "r²SCAN": [12.256, 3.04, 5.809]}, "β_in_HSE06_degrees": 103.8, "volume_per_atom_Å3": {"HSE06": 10.53, "DD-r²SCAN": 10.28, "r²SCAN": 10.51}, "bulk_modulus_GPa": {"HSE06": 181, "DD-r²SCAN": 197, "r²SCAN": 181}, "elastic_constants_in_HSE06_GPa": {"C11": 246, "C12": 127, "C13": 135, "C15": -19, "C22": 357, "C23": 81, "C25": 14, "C33": 358, "C35": 8, "C44": 52, "C46": 18, "C55": 76, "C66": 99}, "band_gap_eV": {"HSE06": 4.19, "DD-r²SCAN": 5.74, "r²SCAN": 3.02}, "gap_under_pressure_meV_per_GPa": {"HSE06": 46.3, "DD-r²SCAN": 44.7, "r²SCAN": 45.0, "G₀W₀": 53.8}, "dipole_to_add_per_unit_charge_for_the_conduction_band_in_HSE06_eV": [8.4, 7.8, 9.0, 0.0, -0.6, 0.0]}, "states": [{"charge": 2, "net_spin_μB": 0, "structure_in_HSE06": {"point_group_within_0.1_Å": "m", "in_words": "One N has 1 O at 1.50 Å and 2 Ga at 1.98 Å, and lies 0.63 Å from a site of O, which in the perfect crystal has 3 neighbours at a mean 1.87 Å. One Zr has 3 O at 2.00 to 2.04 Å, 2 O at 2.20 to 2.21 Å and 1 N at 2.20 Å, and lies 0.17 Å from a site of Ga, which in the perfect crystal has 6 neighbours at a mean 2.00 Å. The host's other largest moves are O by 0.67 Å.", "nearest_atoms_Å": ["N -1.08 0.00 0.20", "Zr 1.08 0.00 -0.21", "O -1.36 0.00 1.68", "Ga -1.99 1.55 -0.61", "Ga -1.99 -1.55 -0.62", "O 1.28 1.64 -1.32", "O 1.29 -1.65 -1.33", "O 2.97 -0.01 0.58", "O 0.88 -1.57 1.32", "O 0.88 1.56 1.33"]}, "Bader_charges_and_volumes_in_HSE06": "N -0.96 e and 11.1 Å³; Zr +2.69 e and 10.0 Å³; the perfect host's Ga +2.01 e and 7.7 Å³; the perfect host's O -1.34 e and 12.4 Å³", "elastic_dipole_eV": {"HSE06": [17.8, 16.5, -0.5, 0.0, -0.1, 0.0], "DD-r²SCAN": [19.4, 18.2, -0.5, 0.0, 0.0, 0.0], "r²SCAN": [17.0, 16.6, -0.8, 0.0, -0.4, 0.0]}, "relaxation_volume_Å3": {"HSE06": 11.0, "DD-r²SCAN": 11.2, "r²SCAN": 10.7}, "relaxation_volume_with_the_Fermi_level_at_the_conduction_band_Å3": {"HSE06": 25.8, "DD-r²SCAN": 25.5, "r²SCAN": 25.2}, "slopes_of_the_formation_energy": {"meV_per_%_of_biaxial_strain": {"(0 0 1)": {"HSE06": -346, "DD-r²SCAN": -379, "r²SCAN": -341}}, "meV_per_%_of_strain_under_uniaxial_stress": {"[1 0 0]": {"HSE06": -130, "DD-r²SCAN": -143, "r²SCAN": -123}}}}, {"charge": 1, "net_spin_μB": 1, "structure_in_HSE06": {"point_group_within_0.04_Å": "m", "in_words": "One N has 2 Ga at 1.88 Å and 1 Zr at 2.13 Å, and lies on a site of O, which in the perfect crystal has 3 neighbours at a mean 1.87 Å. One Zr has 5 O at 2.01 to 2.20 Å and 1 N at 2.13 Å, and lies 0.15 Å from a site of Ga, which in the perfect crystal has 6 neighbours at a mean 2.00 Å. The largest moments, in μB, are 0.74 on N.", "nearest_atoms_Å": ["N -1.06 0.00 -0.09", "Zr 1.06 0.00 0.09", "Ga -2.03 -1.58 -0.42", "Ga -2.03 1.58 -0.42", "O 1.32 1.64 -1.04", "O 1.32 -1.64 -1.04", "O 2.98 0.00 0.90", "O 0.83 -1.55 1.63", "O 0.82 1.55 1.63"]}, "Bader_charges_and_volumes_in_HSE06": "N -1.23 e and 13.3 Å³; Zr +2.71 e and 9.8 Å³", "elastic_dipole_eV": {"HSE06": [12.1, 14.7, 8.1, 0.0, 1.1, 0.0], "DD-r²SCAN": [13.3, 16.5, 9.1, 0.0, 1.2, 0.0], "r²SCAN": [11.8, 14.9, 7.4, 0.0, 0.8, 0.0]}, "relaxation_volume_Å3": {"HSE06": 10.4, "DD-r²SCAN": 10.7, "r²SCAN": 10.2}, "relaxation_volume_with_the_Fermi_level_at_the_conduction_band_Å3": {"HSE06": 17.9, "DD-r²SCAN": 17.8, "r²SCAN": 17.4}, "slopes_of_the_formation_energy": {"meV_per_%_of_biaxial_strain": {"(0 0 1)": {"HSE06": -221, "DD-r²SCAN": -242, "r²SCAN": -221}}, "meV_per_%_of_strain_under_uniaxial_stress": {"[1 0 0]": {"HSE06": -56, "DD-r²SCAN": -60, "r²SCAN": -53}}}}, {"charge": 0, "net_spin_μB": 0, "structure_in_HSE06": {"point_group_within_0.1_Å": "1", "in_words": "One N has 3 Ga at 1.86 to 2.00 Å and 1 Zr at 2.11 Å, and lies on a site of O, which in the perfect crystal has 4 neighbours at a mean 2.01 Å. One Zr has 5 O at 2.01 to 2.22 Å and 1 N at 2.11 Å, and lies on a site of Ga, which in the perfect crystal has 6 neighbours at a mean 2.00 Å.", "nearest_atoms_Å": ["N 0.07 0.75 -0.73", "Zr -0.06 -0.75 0.74", "Ga 1.43 0.71 -2.00", "Ga -1.73 0.75 -1.48", "Ga -0.04 2.25 0.59", "O -0.45 0.79 1.97", "O 1.97 -0.83 1.06", "O -0.39 -2.46 1.91", "O -2.05 -0.92 0.03", "O 0.11 -2.40 -0.74"]}, "Bader_charges_and_volumes_in_HSE06": "N -1.71 e and 13.0 Å³; Zr +2.70 e and 9.7 Å³", "elastic_dipole_eV": {"HSE06": [12.0, 13.5, 11.6, -1.2, 0.1, -0.2], "DD-r²SCAN": [13.4, 15.1, 12.8, -1.1, 0.2, -0.2], "r²SCAN": [12.2, 13.8, 11.5, -1.0, 0.0, -0.2]}, "relaxation_volume_Å3": {"HSE06": 10.9, "DD-r²SCAN": 11.2, "r²SCAN": 11.0}, "slopes_of_the_formation_energy": {"meV_per_%_of_biaxial_strain": {"(0 0 1)": {"HSE06": -184, "DD-r²SCAN": -206, "r²SCAN": -187}}, "meV_per_%_of_strain_under_uniaxial_stress": {"[1 0 0]": {"HSE06": -44, "DD-r²SCAN": -50, "r²SCAN": -44}}}}], "levels": [{"transition": "(+2/+1)", "above_the_valence_band_eV": {"HSE06": 1.4, "DD-r²SCAN": 1.78, "r²SCAN": 0.33}, "growth_of_its_distance_from_the_valence_band_meV_per_GPa": {"HSE06": -3, "DD-r²SCAN": -3, "r²SCAN": -3}, "growth_of_its_distance_from_the_conduction_band_meV_per_GPa": {"HSE06": 50, "DD-r²SCAN": 48, "r²SCAN": 48}}, {"transition": "(+1/0)", "notes": ["These charges' lowest forms are different centres, on unlike sites, along unlike axes or with their parts exchanged. So this level and its shifts hold only if the defect can move from one to the other."], "above_the_valence_band_eV": {"HSE06": 1.7, "DD-r²SCAN": 2.53, "r²SCAN": 0.96}, "growth_of_its_distance_from_the_valence_band_meV_per_GPa": {"HSE06": 3, "DD-r²SCAN": 3, "r²SCAN": 5}, "growth_of_its_distance_from_the_conduction_band_meV_per_GPa": {"HSE06": 43, "DD-r²SCAN": 41, "r²SCAN": 40}}], "agreement_of_the_methods": "Each of the defect's volumes and slopes has 3 methods. Of the 14 that aren't close to zero, they agree on every sign, and their range is a median 9% of the largest size. They agree on the order of the charges' volumes.", "series_in_HSE06": {"hydrostatic_pressure": {"volume_change_%": [-1.5, 0.0, 1.5], "pressure_GPa": [2.8, 0.0, -2.63], "band_gap_eV": [4.316, 4.19, 4.065], "charge_+2": {"change_in_formation_energy_meV": [185, 0, -185], "the_same_at_the_conduction_band_meV": [437, 0, -435], "mean_distance_from_N_to_its_1_nearest_O_Å": [1.494, 1.498, 1.501], "mean_distance_from_Zr_to_its_5_nearest_O_Å": [2.086, 2.09, 2.093]}, "charge_+1": {"change_in_formation_energy_meV": [178, 0, -175], "the_same_at_the_conduction_band_meV": [304, 0, -301], "mean_distance_from_N_to_its_2_nearest_Ga_Å": [1.874, 1.88, 1.885], "mean_distance_from_Zr_to_its_5_nearest_O_Å": [2.094, 2.098, 2.102]}, "charge_0": {"change_in_formation_energy_meV": [187, 0, -182], "mean_distance_from_N_to_its_3_nearest_Ga_Å": [1.928, 1.937, 1.945], "mean_distance_from_Zr_to_its_5_nearest_O_Å": [2.094, 2.1, 2.105]}, "(+2/+1)_above_the_valence_band_eV": [1.394, 1.402, 1.411], "(+1/0)_between_different_centres_above_the_valence_band_eV": [1.706, 1.696, 1.69]}, "biaxial_strain_on_(0 0 1)": {"strain_%": [-2.0, -1.0, 0.0, 1.0, 2.0], "stress_GPa": [-7.17, -3.62, 0.0, 3.62, 7.17], "volume_change_per_unit_strain": 1.39, "band_gap_eV": [4.386, 4.293, 4.19, 4.038, 3.861], "rise_of_the_valence_top_beyond_its_mean_slope_meV": [-2, -1, 0, 41, 98], "charge_+2": {"change_in_formation_energy_meV": [713, 350, 0, -260, -481], "the_same_at_the_conduction_band_meV": [1105, 556, 0, -564, -1139], "mean_distance_from_N_to_its_1_nearest_O_Å": [1.493, 1.496, 1.498, 1.5, 1.501], "mean_distance_from_Zr_to_its_5_nearest_O_Å": [2.079, 2.084, 2.09, 2.096, 2.102]}, "charge_+1": {"change_in_formation_energy_meV": [438, 220, 0, -178, -337], "the_same_at_the_conduction_band_meV": [634, 323, 0, -330, -666], "mean_distance_from_N_to_its_2_nearest_Ga_Å": [1.864, 1.871, 1.88, 1.889, 1.898], "mean_distance_from_Zr_to_its_5_nearest_O_Å": [2.085, 2.091, 2.098, 2.104, 2.11]}, "charge_0": {"change_in_formation_energy_meV": [375, 186, 0, -182, -359], "mean_distance_from_N_to_its_3_nearest_Ga_Å": [1.924, 1.93, 1.937, 1.943, 1.951], "mean_distance_from_Zr_to_its_5_nearest_O_Å": [2.09, 2.094, 2.1, 2.106, 2.112]}, "(+2/+1)_above_the_valence_band_eV": [1.126, 1.272, 1.402, 1.483, 1.546], "(+1/0)_between_different_centres_above_the_valence_band_eV": [1.634, 1.663, 1.696, 1.693, 1.675]}, "uniaxial_stress_along_[1 0 0]": {"strain_%": [-1.0, 0.0, 1.0], "stress_GPa": [-1.6, 0.0, 1.59], "volume_change_per_unit_strain": 0.39, "band_gap_eV": [4.221, 4.19, 4.157], "charge_+2": {"change_in_formation_energy_meV": [132, 0, -124], "the_same_at_the_conduction_band_meV": [194, 0, -191], "mean_distance_from_N_to_its_1_nearest_O_Å": [1.497, 1.498, 1.498], "mean_distance_from_Zr_to_its_5_nearest_O_Å": [2.09, 2.09, 2.089]}, "charge_+1": {"change_in_formation_energy_meV": [55, 0, -53], "the_same_at_the_conduction_band_meV": [86, 0, -86], "mean_distance_from_N_to_its_2_nearest_Ga_Å": [1.879, 1.88, 1.881], "mean_distance_from_Zr_to_its_5_nearest_O_Å": [2.098, 2.098, 2.098]}, "charge_0": {"change_in_formation_energy_meV": [45, 0, -42], "mean_distance_from_N_to_its_3_nearest_Ga_Å": [1.934, 1.937, 1.94], "mean_distance_from_Zr_to_its_5_nearest_O_Å": [2.098, 2.1, 2.101]}, "(+2/+1)_above_the_valence_band_eV": [1.325, 1.402, 1.474], "(+1/0)_between_different_centres_above_the_valence_band_eV": [1.686, 1.696, 1.707]}}, "run_times": ["HSE06 relaxation and search for lower states of the perfect supercell, in the DFT code (170 atoms): 29 s on one H200.", "HSE06 relaxation and search for lower states, in the DFT code, 3 runs (170 atoms): 31 to 35 s each on one H100.", "HSE06 relaxations and searches for lower states under strain of the perfect supercell, in the DFT code, 2 runs (170 atoms): 53 to 57 s each on one H200.", "HSE06 relaxations and searches for lower states under strain of the perfect supercell, in the DFT code (170 atoms): 91 s on one H100.", "HSE06 relaxations and searches for lower states under strain, in the DFT code, 3 runs (170 atoms): 198 to 255 s each on one H100.", "DD-r²SCAN relaxation and search for lower states of the perfect supercell, in the DFT code (170 atoms): 42 s on one H200.", "DD-r²SCAN relaxation and search for lower states, in the DFT code, 3 runs (170 atoms): 47 to 59 s each on one H100.", "r²SCAN relaxation and search for lower states of the perfect supercell, in the DFT code (170 atoms): 139 s on 8 vCPUs (AMD EPYC).", "r²SCAN relaxation and search for lower states, in the DFT code, 3 runs (170 atoms): 259 to 457 s each on 8 vCPUs (AMD EPYC 9755)."]}